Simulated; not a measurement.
{"material": "P2₁2₁2₁ Rb₂Se₅(001) on P6₃mc CdSe(11-20)", "family": "junctions of semiconductors and insulators", "design": {"substrate": "CdSe", "film": "Rb2Se5", "fit": 1}, "method": "Our DFT code. r²SCAN+rVV10 with PAW at 480 eV and a dipole correction, on two stoichiometric slabs that meet at one interface, in vacuum. A metal's slab is about 12 Å thick, and another's about 18 to 22 Å, or less in the densest crystals. The learned potential PET-MAD, with D3, thins the strained film, relaxes each slab's far face, and searches the placings of a few stored endings. It moves a magnetic metal, and some other magnets, only as a whole, and those thin as a usual metal does. For up to three pairs of endings, DFT then relaxes up to 6 Å on each side of the interface, with the rest of the film rigid, and the same atoms of each slab alone. The values are those of the pair with the highest work of separation less the cost of its two cuts, which is the potential's less what the bare slabs gain in DFT. Band edges are the unstrained bulk crystals' in HSE06, plus spin–orbit shifts from r²SCAN in VASP where an element is as heavy as Cu (in a magnet, only with Se, Br, Te or I). They are lined up by the atoms' potentials in each slab's middle, and followed to the interface along any field there. Where a metal's carriers enter r²SCAN's own bands, they are read just behind the relaxed atoms. The crystals were relaxed once beforehand in VASP's r²SCAN+rVV10, and PET-MAD ranked their faces.", "check_against_measurements": {"summary": "The valence offsets were compared with published measurements on 103 pairs, whatever face was measured, and the conduction offsets on 40, many of them derived from measured gaps. They were 0.91 and 0.93 eV off (root mean square). Half of the valence offsets were within 0.38 eV, but 19 missed by over 1 eV, and the worst by 3.9 eV. Sorted afterwards, those with a face that is said to be made neutral by a partly filled plane, or with a warning of a field, did no better than predicting no change, and those with a gap of over 6 eV were about 1.2 eV off. The work and the dipole are unchecked. About a fifth of the library was added after this comparison: most of its magnets, ordered alloys and semimetals, every crystal of over 24 atoms, and those with Pr, Nd or a noble gas.", "properties": {"valence offset": {"bar": "missed, with a mean error in a change of 0.92 eV, against a bar of 0.35 and 1.76 for predicting no change", "least_change_taken_as_resolved": "0.95 eV"}, "conduction offset": {"bar": "missed, with a mean error in a change of 0.70 eV, against a bar of 0.35 and 1.42 for predicting no change", "least_change_taken_as_resolved": "0.95 eV"}}}, "no_result": "The band edges of bulk Rb₂Se₅ couldn't be calculated, so no DFT was run on the interface. The electrons did not reach self-consistency.", "run_times": ["structure search with the learned potential PET-MAD and D3 (86 atoms): 171 s on 16 vCPUs (AMD EPYC).", "r²SCAN+rVV10 potentials and edges of a bulk crystal in our DFT code, 2 runs (4 to 28 atoms): 6 to 22 s each on 16 vCPUs (AMD EPYC).", "HSE06 band edges of a bulk crystal in our DFT code (4 atoms): 26 s on 16 vCPUs (Intel Xeon).", "HSE06 band edges of a bulk crystal in our DFT code (28 atoms): 33 s on 60 vCPUs (AMD EPYC)."]}